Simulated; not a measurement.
{"material": "P-3m1 ZrTe₂(0001) on I4₁/amd YPO₄(100)", "family": "metals on semiconductors and insulators", "design": {"substrate": "YPO4", "film": "ZrTe2", "fit": 1}, "method": "One abrupt interface between two stoichiometric slabs in vacuum, at 0 K, with the film strained to the substrate. Indices are on the axes of each space group's standard setting. Each crystal was relaxed beforehand in r²SCAN+rVV10 in VASP. The learned potential PET-MAD ranked its faces and endings, and with D3 chose the arrangement, and but for magnetic metals and some other magnets set the film's thinning and inner displacements and each slab's far face, which DFT holds as they are. r²SCAN+rVV10 in our DFT code (PAW, 480 eV, dipole correction) relaxed up to 6 Å on each side of the interface, and the same atoms of each slab alone, for up to three pairs of endings. The values are those of the pair with the highest work of separation less the cost of its two cuts, which is the potential's less what the bare slabs gain in DFT. Band edges are those of the unstrained bulk crystals in HSE06, plus any spin–orbit shift from r²SCAN in VASP, lined up by the atoms' potentials in each slab's middle, and followed to the interface along any field there.", "check_against_measurements": {"summary": "The barriers were compared with published measurements on 249 pairs, whatever face was measured and with a pair's two barriers related by its measured gap, and were 0.45 eV off for electrons and 0.53 for holes (root mean square), with the largest misses on wide gaps. Their differences between two substrates under one metal beat predicting none, though for electrons only narrowly without the gaps of over 5 eV, but those between two metals on one substrate didn't: they were 0.44 eV off against 0.38, though 70% of those measured at 0.2 eV or more had the right sign. The works were compared with those of 62 pairs, mostly from liquid drops on ceramics or glass and then raised by 28% (the median by which the solid metals' calculated surface energies exceed their liquids' measured surface tensions), and were 0.76 J/m² too high on average, most of all on nitrides, SiC and diamond, and their differences were worse than predicting none (1.04 against 0.54 J/m²). The dipole is unchecked. Where two metals' barriers were calculated to differ by 0.65 eV or more, the measured difference was typically a third of that, so a ranking of metals is the calculation's, and may not hold in real contacts. The 25 electron barriers that were calculated at 0.6 eV or less, with 1.5 eV or more for holes, were 0.5 eV too low on average. About a fifth of the library was added after this comparison: most of its magnets, ordered alloys and semimetals, every crystal of over 24 atoms, and those with Pr, Nd or a noble gas. Eleven electron barriers with those metals, seven of them Cr's, were then 0.77 eV off, or 0.43 without Cr on BN, which was 2.2 eV too low. Three more were stopped unfinished.", "properties": {"electron barrier": {"bar": "missed, with an error in a change of substrate of 0.63 eV, against a bar of 0.40 and 1.31 for predicting no change", "least_change_taken_as_resolved": "0.65 eV"}, "hole barrier": {"bar": "missed, with an error in a change of substrate of 0.80 eV, against a bar of 0.40 and 1.71 for predicting no change", "least_change_taken_as_resolved": "0.8 eV"}}, "failed": {"a barrier's change between two metals on one substrate": "an error of 0.44 eV, against a bar of 0.40 and 0.38 for predicting no change", "work of separation": "an error in a change of 1.04 J/m², against a bar of 0.45 and 0.54 for predicting no change"}}, "known_limit": "Against measurements of liquid metals on crystals with a gap, this method's works of separation did worse than predicting no change. They are those of ideal, clean faces, and can be many times the measured ones, above all on diamond, SiC and nitrides.", "warnings": ["Nothing tests how far the two crystals would react in time, or whether this interface could be grown. Other faces, endings or oxygen contents can give very different values."], "caution": "Some of these results are doubtful; see the notes after them.", "substrate": {"formula": "YPO4", "space_group": "I4_1/amd", "lattice_lengths_A": [6.861, 6.861, 6.022], "face": "(100)", "cells_in_the_ending": 1, "outer_planes_before_relaxing": "O₂, Y₂P₂O₄ at 1.2 Å, O₂ at 2.4 Å", "on_the_relaxed_bare_face": "each element's outermost atom lies at a depth of 0.0 Å for O, 1.1 Å for P and 1.2 Å for Y", "hse06_gap_eV": 7.87, "r2scan_rvv10_gap_without_spin_orbit_coupling_eV": 6.61, "spin_orbit_coupling_included": true, "bare_ionisation_energy_eV": 8.81, "bare_electron_affinity_eV": 0.93}, "film": {"formula": "ZrTe2", "space_group": "P-3m1", "lattice_lengths_A": [3.989, 3.989, 6.779], "face": "(0001)", "cells_in_the_ending": 1, "outer_planes_before_relaxing": "Te, Zr at 1.8 Å", "on_the_relaxed_bare_face": "each element's outermost atom lies at a depth of 0.0 Å for Te and 1.8 Å for Zr", "note": "The lattice lengths are the unstrained crystal's, and the bare levels the strained film's.", "bare_work_function_eV": 5.01}, "fit": "6 cells of ZrTe₂(0001) on 2 of YPO₄(100), with [1-100] along [010], in 82.6 Å² and 180 atoms; the film is strained by +0.7% and −0.7% in the plane and +0.1% along its normal", "values": {"electron_barrier_eV": 4.09, "hole_barrier_eV": 3.78, "work_of_separation_J_per_m2": 0.31, "shortest_distance_across_A": 3.11, "interface_dipole_eV": -0.02}, "standard_errors": {}, "definitions": {"electron_barrier_eV": "The substrate's conduction edge less the Fermi level.", "hole_barrier_eV": "The Fermi level less the substrate's valence edge.", "work_of_separation_J_per_m2": "The energy to part the interface into two relaxed slabs, with the film still strained.", "shortest_distance_across_A": "The shortest distance between an atom of the substrate and one of the film.", "interface_dipole_eV": "How far joining raises the film's levels against the substrate's, from where a common vacuum level puts them."}, "search": ["the learned potential PET-MAD, with D3's dispersion, relaxed 32 placings, and has a work of separation of 0.33 J/m² for this one", "YPO₄ ends, before relaxing and in one cell of its face, in O₂, Y₂P₂O₄ at 1.2 Å, O₂ at 2.4 Å", "ZrTe₂ ends, before relaxing and in one cell of its face, in Te, Zr at 1.8 Å"], "other_endings": [], "bonding": "shortest distance across 3.11 Å (Te–O, the film's atom first); contacts within 1.17 times their covalent radii and 0.7 Å of both atoms' shortest: none", "structure": {"cell_A": [[0.0, 6.861, 0.0], [-12.044, 0.0, 0.0], [0.0, 0.0, 46.08]], "symbols": "O O Y Y P P O O O O O O O O Y Y P P O O O O O O O O Y Y P P O O O O O O O O Y Y P P O O O O O O O O Y Y P P O O O O O O O O Y Y P P O O O O O O O O Y Y P P O O O O O O O O Y Y P P O O O O O O O O Y Y P P O O O O O O O O Y Y P P O O O O O O O O Y Y P P O O O O O O O O Y Y P P O O O O O O Te Zr Te Te Zr Te Te Zr Te Te Zr Te Te Zr Te Te Zr Te Te Zr Te Te Zr Te Te Zr Te Te Zr Te Te Zr Te Te Zr Te", "substrate_atoms": 144, "positions_from_the_learned_potential_A": [[-0.99, 3.43, 6.87], [-0.52, 6.86, 6.87], [-4.61, 6.86, 8.11], [-2.92, 3.43, 8.12], [-6.0, 3.43, 7.99], [-1.52, 6.86, 7.99], [-5.0, 2.24, 7.98], [-2.53, 1.19, 7.98], [-5.0, 4.62, 7.98], [-2.53, 5.67, 7.98], [-0.63, 6.86, 9.28], [-0.87, 3.43, 9.28], [-3.99, 6.86, 10.3], [-3.54, 3.43, 10.3], [-1.49, 3.43, 11.5], [-6.04, 0.0, 11.5], [-3.02, 6.86, 11.5], [-4.51, 3.43, 11.5], [-2.06, 5.66, 11.5], [-5.46, 4.64, 11.5], [-2.07, 1.21, 11.5], [-5.46, 2.23, 11.5], [-3.56, 3.43, 12.71], [-3.97, 0.0, 12.71], [-0.96, 3.43, 13.73], [-0.55, 0.0, 13.73], [-4.52, 6.86, 14.94], [-3.01, 3.43, 14.94], [-6.02, 3.43, 14.94], [-1.51, 0.0, 14.94], [-5.07, 2.23, 14.94], [-2.46, 1.2, 14.94], [-5.07, 4.63, 14.94], [-2.46, 5.66, 14.94], [-0.55, 0.0, 16.14], [-0.96, 3.43, 16.14], [-3.97, 0.0, 17.16], [-3.56, 3.43, 17.16], [-1.51, 3.43, 18.37], [-6.02, 0.0, 18.37], [-3.01, 0.0, 18.37], [-4.52, 3.43, 18.37], [-2.05, 5.66, 18.37], [-5.47, 4.63, 18.37], [-2.05, 1.2, 18.37], [-5.47, 2.23, 18.37], [-3.56, 3.43, 19.57], [-3.97, 0.0, 19.57], [-0.96, 3.43, 20.59], [-0.55, 0.0, 20.59], [-4.5, 0.0, 21.79], [-3.02, 3.43, 21.8], [-6.03, 3.43, 21.8], [-1.5, 0.0, 21.8], [-5.08, 2.22, 21.8], [-2.45, 1.21, 21.8], [-5.08, 4.63, 21.81], [-2.45, 5.66, 21.81], [-0.53, 0.01, 23.01], [-0.98, 3.44, 23.01], [-3.9, 0.03, 24.01], [-3.62, 3.4, 24.02], [-1.59, 3.44, 25.21], [-5.94, 6.85, 25.19], [-2.99, 6.86, 25.27], [-4.54, 3.43, 25.29], [-1.99, 5.68, 25.25], [-5.54, 4.61, 25.25], [-2.0, 1.19, 25.35], [-5.52, 2.24, 25.34], [-3.54, 3.49, 26.43], [-3.99, 6.8, 26.41], [-7.01, 3.43, 6.87], [-6.54, 6.86, 6.87], [-10.63, 6.86, 8.11], [-8.94, 3.43, 8.12], [-12.03, 3.43, 7.99], [-7.55, 6.86, 7.99], [-11.02, 2.24, 7.98], [-8.55, 1.19, 7.98], [-11.02, 4.62, 7.98], [-8.55, 5.67, 7.98], [-6.65, 6.86, 9.28], [-6.9, 3.43, 9.28], [-10.01, 6.86, 10.3], [-9.56, 3.43, 10.3], [-7.51, 3.43, 11.5], [-0.02, 0.0, 11.5], [-9.04, 6.86, 11.5], [-10.53, 3.43, 11.5], [-8.09, 5.66, 11.5], [-11.49, 4.64, 11.5], [-8.09, 1.21, 11.5], [-11.48, 2.23, 11.5], [-9.58, 3.43, 12.71], [-9.99, 0.0, 12.71], [-6.98, 3.43, 13.73], [-6.57, 0.0, 13.73], [-10.54, 6.86, 14.94], [-9.03, 3.43, 14.94], [-12.04, 3.43, 14.94], [-7.53, 0.0, 14.94], [-11.09, 2.23, 14.94], [-8.48, 1.2, 14.94], [-11.09, 4.63, 14.94], [-8.48, 5.66, 14.94], [-6.57, 0.0, 16.14], [-6.98, 3.43, 16.14], [-9.99, 0.0, 17.16], [-9.58, 3.43, 17.16], [-7.53, 3.43, 18.37], [-12.04, 0.0, 18.37], [-9.03, 0.0, 18.37], [-10.54, 3.43, 18.37], [-8.08, 5.66, 18.37], [-11.49, 4.63, 18.37], [-8.08, 1.2, 18.37], [-11.49, 2.23, 18.37], [-9.58, 3.43, 19.57], [-9.99, 0.0, 19.57], [-6.98, 3.43, 20.59], [-6.57, 0.0, 20.59], [-10.53, 0.0, 21.79], [-9.05, 3.43, 21.79], [-0.01, 3.43, 21.81], [-7.52, 6.86, 21.8], [-11.1, 2.23, 21.81], [-8.47, 1.2, 21.81], [-11.1, 4.64, 21.8], [-8.47, 5.65, 21.8], [-6.55, 6.85, 23.01], [-7.0, 3.42, 23.01], [-9.92, 6.82, 24.02], [-9.65, 3.46, 24.01], [-7.61, 3.42, 25.2], [-11.96, 0.01, 25.2], [-9.01, 6.86, 25.28], [-10.56, 3.42, 25.28], [-8.02, 5.66, 25.35], [-11.54, 4.62, 25.35], [-8.01, 1.18, 25.24], [-11.56, 2.24, 25.25], [-9.56, 3.36, 26.41], [-10.01, 0.05, 26.42], [-11.62, 3.9, 39.21], [-9.62, 2.76, 37.44], [-9.62, 5.06, 35.68], [-11.63, 3.92, 32.43], [-9.63, 2.79, 30.65], [-9.63, 5.09, 28.94], [-3.59, 3.9, 39.21], [-1.59, 2.76, 37.44], [-1.59, 5.06, 35.68], [-3.6, 3.93, 32.43], [-1.6, 2.77, 30.66], [-1.6, 5.07, 28.87], [-1.58, 0.47, 39.21], [-11.62, 6.19, 37.44], [-11.62, 1.63, 35.68], [-1.59, 0.48, 32.43], [-11.62, 6.2, 30.65], [-11.63, 1.65, 28.88], [-7.6, 3.9, 39.21], [-5.6, 2.76, 37.44], [-5.6, 5.06, 35.68], [-7.61, 3.92, 32.42], [-5.6, 2.78, 30.64], [-5.6, 5.09, 28.88], [-5.6, 0.47, 39.21], [-3.6, 6.19, 37.44], [-3.59, 1.63, 35.68], [-5.62, 0.5, 32.42], [-3.6, 6.22, 30.65], [-3.6, 1.66, 28.95], [-9.61, 0.47, 39.21], [-7.61, 6.19, 37.44], [-7.61, 1.63, 35.68], [-9.62, 0.5, 32.43], [-7.63, 6.21, 30.64], [-7.63, 1.67, 28.86]], "relaxed_positions_A": [[-0.99, 3.43, 6.87], [-0.52, 6.86, 6.87], [-4.61, 6.86, 8.11], [-2.92, 3.43, 8.12], [-6.0, 3.43, 7.99], [-1.52, 6.86, 7.99], [-5.0, 2.24, 7.98], [-2.53, 1.19, 7.98], [-5.0, 4.62, 7.98], [-2.53, 5.67, 7.98], [-0.63, 6.86, 9.28], [-0.87, 3.43, 9.28], [-3.99, 6.86, 10.3], [-3.54, 3.43, 10.3], [-1.49, 3.43, 11.5], [-6.04, 0.0, 11.5], [-3.02, 6.86, 11.5], [-4.51, 3.43, 11.5], [-2.06, 5.66, 11.5], [-5.46, 4.64, 11.5], [-2.07, 1.21, 11.5], [-5.46, 2.23, 11.5], [-3.56, 3.43, 12.71], [-3.97, 0.0, 12.71], [-0.96, 3.43, 13.73], [-0.55, 0.0, 13.73], [-4.52, 6.86, 14.94], [-3.01, 3.43, 14.94], [-6.02, 3.43, 14.94], [-1.51, 0.0, 14.94], [-5.07, 2.23, 14.94], [-2.46, 1.2, 14.94], [-5.07, 4.63, 14.94], [-2.46, 5.66, 14.94], [-0.55, 0.0, 16.14], [-0.96, 3.43, 16.14], [-3.97, 0.0, 17.16], [-3.56, 3.43, 17.16], [-1.51, 3.43, 18.37], [-6.02, 0.0, 18.37], [-3.01, 0.0, 18.37], [-4.52, 3.43, 18.37], [-2.05, 5.66, 18.37], [-5.47, 4.63, 18.37], [-2.05, 1.2, 18.37], [-5.47, 2.23, 18.37], [-3.56, 3.43, 19.57], [-3.97, 0.0, 19.57], [-0.96, 3.43, 20.59], [-0.55, 0.0, 20.59], [-4.5, -0.0, 21.8], [-3.02, 3.43, 21.8], [-6.03, 3.43, 21.8], [-1.5, 0.0, 21.8], [-5.07, 2.22, 21.8], [-2.45, 1.21, 21.8], [-5.07, 4.63, 21.81], [-2.45, 5.66, 21.81], [-0.53, 0.01, 23.01], [-0.98, 3.44, 23.01], [-3.89, 0.03, 24.01], [-3.63, 3.39, 24.01], [-1.59, 3.43, 25.21], [-5.94, 6.85, 25.2], [-2.99, 6.85, 25.28], [-4.54, 3.43, 25.28], [-1.99, 5.67, 25.24], [-5.54, 4.61, 25.24], [-2.0, 1.18, 25.35], [-5.53, 2.24, 25.35], [-3.54, 3.49, 26.42], [-4.0, 6.8, 26.41], [-7.01, 3.43, 6.87], [-6.54, 6.86, 6.87], [-10.63, 6.86, 8.11], [-8.94, 3.43, 8.12], [-12.03, 3.43, 7.99], [-7.55, 6.86, 7.99], [-11.02, 2.24, 7.98], [-8.55, 1.19, 7.98], [-11.02, 4.62, 7.98], [-8.55, 5.67, 7.98], [-6.65, 6.86, 9.28], [-6.9, 3.43, 9.28], [-10.01, 6.86, 10.3], [-9.56, 3.43, 10.3], [-7.51, 3.43, 11.5], [-0.02, 0.0, 11.5], [-9.04, 6.86, 11.5], [-10.53, 3.43, 11.5], [-8.09, 5.66, 11.5], [-11.49, 4.64, 11.5], [-8.09, 1.21, 11.5], [-11.48, 2.23, 11.5], [-9.58, 3.43, 12.71], [-9.99, 0.0, 12.71], [-6.98, 3.43, 13.73], [-6.57, 0.0, 13.73], [-10.54, 6.86, 14.94], [-9.03, 3.43, 14.94], [-12.04, 3.43, 14.94], [-7.53, 0.0, 14.94], [-11.09, 2.23, 14.94], [-8.48, 1.2, 14.94], [-11.09, 4.63, 14.94], [-8.48, 5.66, 14.94], [-6.57, 0.0, 16.14], [-6.98, 3.43, 16.14], [-9.99, 0.0, 17.16], [-9.58, 3.43, 17.16], [-7.53, 3.43, 18.37], [-12.04, 0.0, 18.37], [-9.03, 0.0, 18.37], [-10.54, 3.43, 18.37], [-8.08, 5.66, 18.37], [-11.49, 4.63, 18.37], [-8.08, 1.2, 18.37], [-11.49, 2.23, 18.37], [-9.58, 3.43, 19.57], [-9.99, 0.0, 19.57], [-6.98, 3.43, 20.59], [-6.57, 0.0, 20.59], [-10.52, -0.0, 21.8], [-9.05, 3.43, 21.8], [-0.01, 3.43, 21.81], [-7.52, 6.86, 21.8], [-11.1, 2.23, 21.81], [-8.48, 1.2, 21.81], [-11.1, 4.64, 21.8], [-8.48, 5.65, 21.8], [-6.55, 6.85, 23.01], [-7.0, 3.42, 23.01], [-9.92, 6.82, 24.01], [-9.66, 3.46, 24.0], [-7.61, 3.42, 25.2], [-11.96, -0.0, 25.2], [-9.01, 6.86, 25.28], [-10.56, 3.42, 25.27], [-8.02, 5.67, 25.35], [-11.55, 4.61, 25.35], [-8.01, 1.18, 25.24], [-11.57, 2.24, 25.24], [-9.56, 3.36, 26.41], [-10.01, 0.05, 26.42], [-11.63, 3.9, 39.24], [-9.63, 2.75, 37.47], [-9.63, 5.06, 35.71], [-11.64, 3.93, 32.49], [-9.63, 2.8, 30.72], [-9.63, 5.09, 28.99], [-3.6, 3.9, 39.24], [-1.6, 2.75, 37.47], [-1.6, 5.06, 35.71], [-3.61, 3.95, 32.49], [-1.61, 2.79, 30.73], [-1.6, 5.09, 28.93], [-1.59, 0.47, 39.24], [-11.63, 6.18, 37.47], [-11.63, 1.62, 35.71], [-1.59, 0.5, 32.49], [-11.62, 6.22, 30.72], [-11.64, 1.66, 28.94], [-7.61, 3.9, 39.24], [-5.61, 2.75, 37.47], [-5.61, 5.06, 35.71], [-7.61, 3.93, 32.48], [-5.6, 2.79, 30.72], [-5.61, 5.08, 28.94], [-5.61, 0.47, 39.24], [-3.6, 6.18, 37.47], [-3.6, 1.62, 35.71], [-5.62, 0.5, 32.48], [-3.61, 6.23, 30.72], [-3.6, 1.66, 28.99], [-9.62, 0.47, 39.24], [-7.62, 6.18, 37.47], [-7.62, 1.62, 35.71], [-9.62, 0.52, 32.49], [-7.63, 6.22, 30.72], [-7.62, 1.66, 28.93]], "largest_force_eV_per_A": 0.054}, "notes_on_the_results": {"warnings": ["ZrTe₂ has few states at its Fermi level, which its faces, strain or doping can therefore move, and it's calculated without spin–orbit coupling."]}, "run_times": ["structure search with the learned potential PET-MAD and D3 (180 atoms): 489 s on 16 vCPUs (AMD EPYC).", "r²SCAN+rVV10 potentials and edges of a bulk crystal in our DFT code (12 atoms): 15 s on 16 vCPUs (Intel Xeon).", "HSE06 band edges of a bulk crystal in our DFT code (12 atoms): 9 s on 16 vCPUs (AMD EPYC).", "r²SCAN+rVV10 relaxation of a slab in our DFT code, 3 runs (36 to 180 atoms): 26 to 249 s each on 16 vCPUs (Intel Xeon).", "r²SCAN+rVV10 single point of a slab in our DFT code (180 atoms): 442 s on 60 vCPUs (Intel Xeon).", "r²SCAN+rVV10 single point of a slab in our DFT code, 2 runs (36 to 144 atoms): 44 to 186 s each on 16 vCPUs (AMD EPYC)."]}